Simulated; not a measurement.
{"formula": "CoPd2Pt5", "space_group": "I4/mmm", "property": "altermagnetism and spin splitting", "method": {"name": "r²SCAN", "program": "dft", "known_error": "Its classing of a given order agreed with a second analysis for all 137 antiferromagnets in our tests, so it is as sure as the calculated order and structure."}, "notes": ["In the calculated order, spins are opposed in half of the Co–Co pairs at 3.89 Å and in all at 5.50 Å. The real crystal's pattern can be another.", "The values leave out spin–orbit coupling.", "The remaining notes are on the crystal's structure and ground state.", "A non-collinear magnetic order, of which none was calculated, may be lower.", "r²SCAN can give a metal moments that are too large, or that the real one lacks, and can choose the wrong order."], "structure": {"cell": {"a": 3.887, "c": 15.661}, "sites": [["Co", "2a", 0, 0, 0], ["Pd", "4e", 0, 0, 0.2529], ["Pt", "2b", 0, 0, 0.5], ["Pt", "8g", 0, 0.5, 0.1211]], "relaxed_in": "r²SCAN", "starting_structure": "a guess, made by putting other elements into another crystal's structure, and relaxing or resizing it with learned potentials"}, "values": {"is_altermagnet": false, "largest_spin_moment_within_a_sphere_μB": 2.34}, "ground_state": {"method": "r²SCAN", "program": "dft", "energy_above_hull_meV_per_atom": 0, "magnetic_order": "antiferromagnetic"}, "notes_on_the_results": {"notes": ["It isn't an altermagnet, since a translation takes one spin's atoms to the other's, which makes the two spins' bands the same at every k-point. None of the orders that were searched is one."]}}